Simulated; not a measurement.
{"formula": "ScHf5Co6", "space_group": "Immm", "property": "magnetic ground state among collinear orders", "method": {"name": "r²SCAN", "program": "dft", "known_error": "On metals of V to Ni other than oxides and halides in our tests, it told rightly whether a magnet has a net moment or is an antiferromagnet in 82 of 96, made strong magnets' net moments 14% too large on average, and gave moments to 13 of 22 that have no magnetic order. Its competing phases and elements may have used any of our builds. Put on one zero, their energies agreed within 0.13 meV per atom in nine of ten, but about one magnetic run in fifty ended in another state."}, "notes": ["The moments are spins alone, and a site's is that within a sphere whose radius is about 0.4 of its atom's shortest bond.", "A label such as Hf1 counts that element's sites, in the structure's order.", "The values with spin–orbit coupling rest on a further run, with no atom moved and the spins started along c. All the others leave it out.", "The polarisation is averaged over about 0.1 eV.", "Moments that are too large can reverse the polarisation's sign, as they do in iron.", "In our tests r²SCAN made most magnetic metals' net moments too large, a few by over half. A weak moment can be several times too large, and even a large one may not be real."], "caution": "Some of these results are doubtful; see the notes after them.", "structure": {"cell": {"a": 4.475, "b": 6.327, "c": 13.427}, "sites": [["Sc", "2a", 0, 0, 0], ["Hf", "2d", 0.5, 0, 0.5], ["Hf", "4i", 0, 0, 0.333], ["Hf", "4j", 0.5, 0, 0.1647], ["Co", "4h", 0, 0.2443, 0.5], ["Co", "8l", 0, 0.253, 0.1688]], "relaxed_in": "r²SCAN", "starting_structure": "a guess, made by putting other elements into another crystal's structure, and relaxing or resizing it with learned potentials"}, "values": {"magnetic_order": "ferromagnetic", "kind_of_order_is_decided_in_this_method": true, "net_moment_μB_per_formula_unit": 5.08, "magnetisation_T": 0.31, "site_moments_μB": {"Sc": -0.23, "Hf1": -0.21, "Hf2": -0.21, "Hf3": -0.21, "Co1": 1.37, "Co2": 1.38}, "spin_polarisation_at_fermi_level_percent": 64, "with_spin_orbit": {"sizes_of_spin_moments_μB": {"Sc": 0.23, "Hf": 0.21, "Co": 1.37}, "net_spin_moment_μB_per_formula_unit": 5.03}, "without_it_on_the_same_k_points": {"sizes_of_spin_moments_μB": {"Sc": 0.23, "Hf": 0.21, "Co": 1.37}, "net_spin_moment_μB_per_formula_unit": 5.03}, "list_of_orders": [{"order": "parallel spins", "energy_meV_per_magnetic_atom": 0}, {"order": "spins opposed in none of the Co1–Co1 pairs at 3.09 Å, 2/3 of the Co2–Co2 pairs at 3.13 Å and none of the Co1–Co2 pairs at 3.19 Å", "energy_meV_per_magnetic_atom": 46}, {"order": "spins opposed in all of the Co1–Co1 pairs at 3.09 Å, 2/3 of the Co2–Co2 pairs at 3.13 Å and none of the Co1–Co2 pairs at 3.19 Å", "energy_meV_per_magnetic_atom": 74}]}, "ground_state": {"method": "r²SCAN", "program": "dft", "energy_above_hull_meV_per_atom": 0}, "notes_on_the_results": {"notes": ["By their coarse meshes of k-points, the list's energies can be several meV off.", "This is the lowest state found from 21 collinear starts. The list's distances and energies, per Co, are from rougher runs with fewer k-points, on the structure relaxed from parallel spins. With the two compared states relaxed and with the full k-points, the best other state of short period (spins opposed in none of the Co1–Co1 pairs at 3.09 Å, 1/3 of Co2–Co2 at 3.13 Å and half of Co1–Co2 at 3.19 Å) lies 103 meV per Co higher. An order that turns over less often, as with two layers up and two down, or unevenly, as with one spin in four, lies closer to parallel spins, at +43 meV per Co with the full k-points, but isn't counted as the best other state. At least one more order whose period is longer than the shortest in its direction lies closer too, and isn't counted either. The list leaves out further states, from +93 up."]}}